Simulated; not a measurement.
{"property": "how strain changes a point defect's energies", "host": "silicon", "formula": "Si", "defect": "Au on a site of Si paired with S on a site of Si", "symbol": "Au_Si–S_Si", "method": "Plane-wave PAW DFT, in a supercell of 256 sites with one k-point away from Γ, Gaussian smearing of 0.01 eV and no symmetry, at 0 K and without vibrations, dispersion or spin–orbit coupling. Each charge starts from its own lowest site, structure and spin, which a search of many sites, rebonded shapes and random moves had found in r²SCAN and HSE06, without strain and with an older build. Other low shapes or spins were tried again here, and any that came lower was taken. HSE06 relaxed the atoms to 0.005 eV/Å without strain, and to 0.01 at each strain of the series. DD-r²SCAN and r²SCAN each moved the atoms again, without strain. Each method has its own lattice and elastic constants, and its cutoff's middle is 390 eV in HSE06, 450 eV in DD-r²SCAN and 450 eV in r²SCAN. DD-r²SCAN is a dielectric-dependent global hybrid on r²SCAN, whose 8.5% of exact exchange is the inverse of r²SCAN's optical permittivity. G₀W₀ gives only the slope of the host's gap, on r²SCAN's orbitals and lattice and among 6×6×6 k-points, and warned that its gap or screening isn't converged. Each relaxed cell was searched for lower electronic states, with an open shell's net spin held. A strained one starts from the unstrained structure and magnetic order, so another form may come lower under strain. Dipoles come from the stress less the perfect supercell's, averaged over the defect's own symmetry. Charged formation energies have Kumagai and Oba's correction, with r²SCAN's static permittivity and its slope in the strain. Their dipoles take the band edge's own slope, in place of the program's estimated offset.", "known_error": "Against measurements, and as a share of their mean size, HSE06 missed the volumes of 12 dopants in Si, Ge, GaAs and diamond by 20% on average, the pressure shifts of 16 levels in Si, Ge, GaAs and InP by 19%, and the traceless dipoles of 6 defects in Si and diamond by 26%, with every clear sign right. Most of those levels' shifts are largely the band's own. No other host was checked, and so no oxide or nitride.", "definitions": "Strain and stress are positive in tension. The conventional cell's a lies along x and its b in the plane of x and y, and tensors are listed as xx, yy, zz, yz, xz and xy. The elastic dipole is minus the formation energy's slope in the strain, with the atoms' chemical potentials fixed. The relaxation volume is that energy's slope in the pressure, where 1 Å³ is 6.24 meV/GPa. It's the crystal's change of volume at a fixed number of sites. An atom's listed neighbours are only its nearest, and may leave out bonds that are over about a tenth longer. A charged defect's values depend on where its electrons go, and have the Fermi level tied to the valence band's top unless they name the conduction band. Where a strain splits either edge, dipoles and slopes take its mean, while the series takes the highest valence state and the lowest conduction one. Under biaxial strain the crystal is a film on the named plane with a free face, and under uniaxial stress a bar along the named direction with free sides, both by linear elasticity. Slopes are for the printed orientation under each equivalent plane or direction. The series takes at each sign the one that lowers the energy most, as if the defect could turn. Each charge is oriented and turned by itself, so the difference of two charges' printed slopes needn't be a level's.", "notes": ["At the charge +1: Another spin lay close in the search, so the spin is uncertain."], "host_crystal": {"space_group": "Fd-3m", "a_b_c_Å": {"HSE06": [5.439, 5.439, 5.439], "DD-r²SCAN": [5.438, 5.438, 5.438], "r²SCAN": [5.444, 5.444, 5.444]}, "volume_per_atom_Å3": {"HSE06": 20.11, "DD-r²SCAN": 20.1, "r²SCAN": 20.17}, "bulk_modulus_GPa": {"HSE06": 98, "DD-r²SCAN": 99, "r²SCAN": 97}, "elastic_constants_in_HSE06_GPa": {"C11": 169, "C12": 63, "C44": 81}, "band_gap_eV": {"HSE06": 1.14, "DD-r²SCAN": 1.13, "r²SCAN": 0.77}, "gap_under_pressure_meV_per_GPa": {"HSE06": -17.8, "DD-r²SCAN": -17.0, "r²SCAN": -17.7, "G₀W₀": -15.4}, "dipole_to_add_per_unit_charge_for_the_conduction_band_in_HSE06_eV": [-1.7, -1.7, -1.7, 0.0, 0.0, 0.0]}, "states": [{"charge": 1, "net_spin_μB": 2, "structure_in_HSE06": {"point_group_within_0.04_Å": "3m", "in_words": "One Au has 3 Si at 2.40 Å and 1 S at 2.71 Å, and lies on a site of Si, which in the perfect crystal has 4 neighbours at a mean 2.35 Å. One S has 3 Si at 2.32 Å and 1 Au at 2.71 Å, and lies 0.26 Å from a site of Si, which in the perfect crystal has 4 neighbours at a mean 2.35 Å. The largest moments, in μB, are 0.42 on Au, 0.22 on Si, 0.22 on Si and 0.22 on Si.", "nearest_atoms_Å": ["Au -0.78 -0.78 0.78", "S 0.78 0.78 -0.78", "Si 2.04 -0.70 -2.04", "Si -0.70 2.04 -2.04", "Si 2.04 2.04 0.70", "Si -2.15 -2.15 -0.65", "Si 0.65 -2.15 2.15", "Si -2.15 0.65 2.15"]}, "Bader_charges_and_volumes_in_HSE06": "Au -0.91 e and 28.8 Å³; S -1.30 e and 25.5 Å³", "elastic_dipole_eV": {"HSE06": [2.0, 2.0, 2.0, -2.8, -2.8, 2.8], "DD-r²SCAN": [2.0, 2.0, 2.0, -2.8, -2.8, 2.8], "r²SCAN": [2.0, 2.0, 2.0, -2.7, -2.7, 2.7]}, "relaxation_volume_Å3": {"HSE06": 3.3, "DD-r²SCAN": 3.2, "r²SCAN": 3.3}, "relaxation_volume_with_the_Fermi_level_at_the_conduction_band_Å3": {"HSE06": 0.4, "DD-r²SCAN": 0.5, "r²SCAN": 0.5}, "slopes_of_the_formation_energy": {"meV_per_%_of_biaxial_strain": {"(0 0 1), (0 1 0), (1 0 0)": {"HSE06": -25, "DD-r²SCAN": -25, "r²SCAN": -26}}, "meV_per_%_of_strain_under_uniaxial_stress": {"[1 1 0], [1 0 -1], [0 1 -1]": {"HSE06": -42, "DD-r²SCAN": -42, "r²SCAN": -41}, "[1 -1 0], [0 1 1], [1 0 1]": {"HSE06": 18, "DD-r²SCAN": 18, "r²SCAN": 17}}}}, {"charge": 0, "net_spin_μB": 1, "structure_in_HSE06": {"point_group_within_0.04_Å": "m", "in_words": "One S has 3 Si at 2.31 Å and 1 Au at 2.77 Å, and lies 0.24 Å from a site of Si, which in the perfect crystal has 4 neighbours at a mean 2.35 Å. One Au has 3 Si at 2.35 to 2.39 Å and 1 S at 2.77 Å, and lies 0.20 Å from a site of Si, which in the perfect crystal has 4 neighbours at a mean 2.35 Å. The largest moments, in μB, are 0.22 on Au and 0.20 on Si.", "nearest_atoms_Å": ["S 0.78 0.84 0.78", "Au -0.78 -0.84 -0.78", "Si 2.04 2.09 -0.69", "Si 2.04 -0.62 2.04", "Si -0.69 2.09 2.04", "Si -2.20 -1.99 0.70", "Si 0.70 -2.00 -2.20", "Si -2.09 0.67 -2.09"]}, "elastic_dipole_eV": {"HSE06": [3.0, -1.0, 3.0, 2.8, -1.8, 2.8], "DD-r²SCAN": [3.0, -1.0, 3.0, 2.8, -1.8, 2.8], "r²SCAN": [3.0, -0.9, 3.0, 2.7, -1.8, 2.7]}, "relaxation_volume_Å3": {"HSE06": 2.7, "DD-r²SCAN": 2.7, "r²SCAN": 2.8}, "slopes_of_the_formation_energy": {"meV_per_%_of_biaxial_strain": {"(0 0 1), (1 0 0)": {"HSE06": 3, "DD-r²SCAN": 2, "r²SCAN": 1}, "(0 1 0)": {"HSE06": -67, "DD-r²SCAN": -68, "r²SCAN": -67}}, "meV_per_%_of_strain_under_uniaxial_stress": {"[1 1 0], [0 1 1]": {"HSE06": -28, "DD-r²SCAN": -29, "r²SCAN": -28}, "[1 -1 0], [0 1 -1]": {"HSE06": 31, "DD-r²SCAN": 30, "r²SCAN": 30}, "[1 0 -1]": {"HSE06": -50, "DD-r²SCAN": -51, "r²SCAN": -50}, "[1 0 1]": {"HSE06": -12, "DD-r²SCAN": -13, "r²SCAN": -13}}}}, {"charge": -1, "net_spin_μB": 0, "structure_in_HSE06": {"point_group_within_0.04_Å": "3m", "in_words": "One S has 3 Si at 2.30 Å and 1 Au at 2.71 Å, and lies 0.22 Å from a site of Si, which in the perfect crystal has 4 neighbours at a mean 2.35 Å. One Au has 3 Si at 2.35 Å and 1 S at 2.71 Å, and lies on a site of Si, which in the perfect crystal has 4 neighbours at a mean 2.35 Å.", "nearest_atoms_Å": ["Au -0.78 0.78 0.78", "S 0.78 -0.78 -0.78", "Si -0.68 -2.04 -2.04", "Si 2.04 0.68 -2.04", "Si 2.04 -2.04 0.68", "Si 0.69 2.07 2.07", "Si -2.07 2.07 -0.69", "Si -2.07 -0.69 2.07"]}, "Bader_charges_and_volumes_in_HSE06": "S -1.33 e and 25.2 Å³; Au -1.07 e and 28.7 Å³", "elastic_dipole_eV": {"HSE06": [1.1, 1.1, 1.1, -0.3, 0.3, 0.3], "DD-r²SCAN": [1.2, 1.2, 1.2, -0.3, 0.3, 0.3], "r²SCAN": [1.2, 1.2, 1.2, -0.3, 0.3, 0.3]}, "relaxation_volume_Å3": {"HSE06": 1.9, "DD-r²SCAN": 2.0, "r²SCAN": 2.0}, "relaxation_volume_with_the_Fermi_level_at_the_conduction_band_Å3": {"HSE06": 4.7, "DD-r²SCAN": 4.7, "r²SCAN": 4.9}, "slopes_of_the_formation_energy": {"meV_per_%_of_biaxial_strain": {"(0 0 1), (0 1 0), (1 0 0)": {"HSE06": -14, "DD-r²SCAN": -16, "r²SCAN": -16}}, "meV_per_%_of_strain_under_uniaxial_stress": {"[1 1 0], [1 0 1], [0 1 -1]": {"HSE06": -10, "DD-r²SCAN": -11, "r²SCAN": -10}, "[1 -1 0], [1 0 -1], [0 1 1]": {"HSE06": -3, "DD-r²SCAN": -4, "r²SCAN": -4}}}}], "levels": [{"transition": "(+1/0)", "above_the_valence_band_eV": {"HSE06": 0.53, "DD-r²SCAN": 0.52, "r²SCAN": 0.35}, "growth_of_its_distance_from_the_valence_band_meV_per_GPa": {"HSE06": -4, "DD-r²SCAN": -3, "r²SCAN": -3}, "growth_of_its_distance_from_the_conduction_band_meV_per_GPa": {"HSE06": -14, "DD-r²SCAN": -14, "r²SCAN": -14}}, {"transition": "(0/-1)", "notes": ["In r²SCAN it lies outside the gap."], "above_the_valence_band_eV": {"HSE06": 0.99, "DD-r²SCAN": 0.98, "r²SCAN": 0.78}, "growth_of_its_distance_from_the_valence_band_meV_per_GPa": {"HSE06": -5, "DD-r²SCAN": -5, "r²SCAN": -5}, "growth_of_its_distance_from_the_conduction_band_meV_per_GPa": {"HSE06": -13, "DD-r²SCAN": -12, "r²SCAN": -13}}], "agreement_of_the_methods": "Each of the defect's volumes and slopes has 3 methods. Of the 17 that aren't close to zero, they agree on every sign, and their range is a median 3% of the largest size. They agree on the order of the charges' volumes.", "series_in_HSE06": {"hydrostatic_pressure": {"volume_change_%": [-1.5, 0.0, 1.5], "pressure_GPa": [1.52, 0.0, -1.42], "band_gap_eV": [1.109, 1.136, 1.162], "charge_+1": {"change_in_formation_energy_meV": [28, 0, -33], "the_same_at_the_conduction_band_meV": [1, 0, -7], "mean_distance_from_Au_to_its_3_nearest_Si_Å": [2.397, 2.404, 2.411], "mean_distance_from_S_to_its_3_nearest_Si_Å": [2.305, 2.317, 2.328]}, "charge_0": {"change_in_formation_energy_meV": [22, 0, -28], "mean_distance_from_S_to_its_3_nearest_Si_Å": [2.295, 2.307, 2.318], "mean_distance_from_Au_to_its_3_nearest_Si_Å": [2.361, 2.366, 2.372]}, "charge_-1": {"change_in_formation_energy_meV": [13, 0, -20], "mean_distance_from_S_to_its_3_nearest_Si_Å": [2.286, 2.299, 2.311], "mean_distance_from_Au_to_its_3_nearest_Si_Å": [2.342, 2.346, 2.35]}, "(+1/0)_above_the_valence_band_eV": [0.522, 0.528, 0.534], "(0/-1)_above_the_valence_band_eV": [0.978, 0.986, 0.994]}, "biaxial_strain_on_(0 0 1)_unless_another_is_named": {"strain_%": [-2.0, -1.0, 0.0, 1.0, 2.0], "stress_GPa": [-3.92, -1.9, 0.0, 1.8, 3.49], "volume_change_per_unit_strain": 1.26, "band_gap_eV": [0.89, 1.015, 1.136, 0.965, 0.799], "rise_of_the_valence_top_beyond_its_mean_slope_meV": [97, 46, 0, 86, 169], "what_spin–orbit_coupling_would_add_to_that_rise_meV": [0, 0, 0, -14, -16], "charge_+1": {"change_in_formation_energy_meV": [107, 62, 0, 51, 84], "the_same_at_the_conduction_band_meV": [-139, -59, 0, -120, -254], "mean_distance_from_Au_to_its_3_nearest_Si_Å": [2.392, 2.398, 2.404, 2.41, 2.417], "mean_distance_from_S_to_its_3_nearest_Si_Å": [2.298, 2.308, 2.317, 2.327, 2.336]}, "charge_0": {"plane": ["(0 0 1)", "(0 0 1)", null, "(0 1 0)", "(0 1 0)"], "change_in_formation_energy_meV": [-81, -28, 0, -74, -160], "mean_distance_from_S_to_its_3_nearest_Si_Å": [2.287, 2.297, 2.307, 2.316, 2.326], "mean_distance_from_Au_to_its_3_nearest_Si_Å": [2.356, 2.362, 2.366, 2.371, 2.376]}, "charge_-1": {"change_in_formation_energy_meV": [-103, -40, 0, -108, -230], "mean_distance_from_S_to_its_3_nearest_Si_Å": [2.278, 2.289, 2.299, 2.309, 2.319], "mean_distance_from_Au_to_its_3_nearest_Si_Å": [2.34, 2.343, 2.346, 2.35, 2.354]}, "(+1/0)_above_the_valence_band_eV": [0.34, 0.439, 0.528, 0.403, 0.285], "(0/-1)_above_the_valence_band_eV": [0.964, 0.974, 0.986, 0.952, 0.916], "notes": ["At -2% and +2%, (0/-1) lies in the conduction band, so the charge -1 isn't stable in the gap there, though the supercell holds it."]}, "uniaxial_stress_along_[1 1 0]_unless_another_is_named": {"strain_%": [-1.0, 0.0, 1.0], "stress_GPa": [-1.76, 0.0, 1.7], "volume_change_per_unit_strain": 0.59, "band_gap_eV": [1.027, 1.136, 1.048], "rise_of_the_valence_top_beyond_its_mean_slope_meV": [74, 0, 40], "what_spin–orbit_coupling_would_add_to_that_rise_meV": [-13, 0, -5], "charge_+1": {"direction": ["[1 -1 0]", null, "[1 1 0]"], "change_in_formation_energy_meV": [52, 0, -6], "the_same_at_the_conduction_band_meV": [-57, 0, -94], "mean_distance_from_Au_to_its_3_nearest_Si_Å": [2.4, 2.404, 2.405], "mean_distance_from_S_to_its_3_nearest_Si_Å": [2.311, 2.317, 2.32]}, "charge_0": {"direction": ["[1 -1 0]", null, "[1 0 -1]"], "change_in_formation_energy_meV": [-55, 0, -52], "mean_distance_from_S_to_its_3_nearest_Si_Å": [2.3, 2.307, 2.313], "mean_distance_from_Au_to_its_3_nearest_Si_Å": [2.363, 2.366, 2.37]}, "charge_-1": {"direction": ["[1 -1 0]", null, "[1 1 0]"], "change_in_formation_energy_meV": [-75, 0, -52], "mean_distance_from_S_to_its_3_nearest_Si_Å": [2.295, 2.299, 2.305], "mean_distance_from_Au_to_its_3_nearest_Si_Å": [2.345, 2.346, 2.349]}, "(+1/0)_above_the_valence_band_eV": [0.422, 0.528, 0.483], "(0/-1)_above_the_valence_band_eV": [0.966, 0.986, 0.986]}}, "run_times": ["r²SCAN relaxation and search for lower states of the perfect supercell, in the DFT code (256 atoms): 158 s on 16 vCPUs (AMD EPYC).", "r²SCAN relaxation, in the DFT code, 2 runs (256 atoms): 164 to 265 s each on 8 vCPUs (AMD EPYC 9755).", "HSE06 relaxation and search for lower states of the perfect supercell, in the DFT code (256 atoms): 30 s on one H200.", "HSE06 relaxation, in the DFT code, 2 runs (256 atoms): 14 to 20 s each on one H100.", "HSE06 relaxation and search for lower states, in the DFT code, 3 runs (256 atoms): 44 to 74 s each on one H100.", "HSE06 relaxations and searches for lower states under strain of the perfect supercell, in the DFT code, 3 runs (256 atoms): 59 to 105 s each on one H100.", "HSE06 relaxations and searches for lower states under strain of the perfect supercell, in the DFT code, 3 runs (256 atoms): 56 to 65 s each on one H200.", "HSE06 relaxations and searches for lower states under strain, in the DFT code, 3 runs (256 atoms): 282 to 305 s each on one H100.", "DD-r²SCAN relaxation and search for lower states of the perfect supercell, in the DFT code (256 atoms): 47 s on one H200.", "DD-r²SCAN relaxation and search for lower states, in the DFT code, 3 runs (256 atoms): 57 to 64 s each on one H100.", "r²SCAN relaxation and search for lower states, in the DFT code, 3 runs (256 atoms): 380 to 572 s each on 16 vCPUs (AMD EPYC 9755, Intel Xeon 6975P-C)."]}